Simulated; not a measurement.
{"formula": "Cs6TlTe4", "space_group": "P6_3mc", "property": "Bader charges", "method": {"name": "r²SCAN+rVV10, with Bader's analysis of the density", "program": "our DFT code", "known_error": "In our tests on over 100 crystals, our DFT code's and VASP's mean charges of an element differed by 0.01 e in the median, and by about 0.3 e at most, in perchlorates, where our DFT code's match a calculation with all the electrons."}, "notes": ["A Bader charge is not an oxidation state: in a salt it's usually smaller, and in an alloy it also counts how the atoms share the space.", "Our own script averages the atoms' charges, and gives any maximum of the density on a bond between two like atoms of a non-metal or metalloid to those atoms.", "The values leave out spin–orbit coupling.", "The remaining notes are on the crystal's structure and ground state.", "r²SCAN+rVV10 can choose the wrong magnetic order, or give one to a crystal that really has none."], "caution": "The crystal's structure or ground state is in some doubt; see the notes after the results.", "values": {"mean_charges_e": {"Cs": 0.74, "Tl": 0.32, "Te": -1.19}, "mean_basin_volumes_Å3": {"Cs": 40.4, "Tl": 32.0, "Te": 58.1}}, "structure": {"cell": {"a": 12.342, "c": 8.128}, "sites": [["Cs", "6c", 0.1526, 0.8474, 0], ["Cs", "6c", 0.4864, 0.5136, 0.2625], ["Tl", "2b", "1/3", "2/3", 0.6143], ["Te", "2b", "1/3", "2/3", -0.0086], ["Te", "6c", 0.1904, 0.8096, 0.5255]], "relaxed_in": "r²SCAN+rVV10", "starting_structure": "a guess, made by putting other elements into another crystal's structure, and relaxing or resizing it with learned potentials"}, "ground_state": {"method": "r²SCAN+rVV10", "program": "our DFT code", "energy_above_hull_meV_per_atom": 12, "magnetic_order": "ferromagnetic", "kind_of_order_is_decided_in_this_method": false}, "notes_on_the_results": {"notes": ["The basins leave out 5% of the cell, where the density is under 0.001 electrons per bohr³.", "The remaining notes are on the crystal's structure and ground state.", "The crystal's relaxation moved far from the starting structure.", "The magnetic order is undecided, since a rougher run with opposed spins, which are slight within the atomic spheres, ended near or below parallel spins and wasn't followed up.", "The ground state's band edges weren't searched for again with spin–orbit coupling, so its gap with that may be too wide.", "In r²SCAN+rVV10, a gap as narrow as this crystal's is often half the real one, or less."]}, "run_times": {"this_property": ["Our DFT code, r²SCAN+rVV10 single point with Bader charges (22 atoms, 45 k-points, spin-polarised): 3.0 min on 16 vCPUs (Intel Xeon)."]}}